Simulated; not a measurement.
{"formula": "Mg2Pt2Al", "space_group": "Immm", "property": "plasma frequency and Fermi velocity", "method": {"name": "r²SCAN", "program": "The DFT code and BoltzTraP2 26.3.1", "known_error": "In our tests on 28 metals, its plasma frequencies missed the measured ones by 13% in the median and were mostly too high, most of all in the magnets Fe and FeSn, at 1.7 and 2.6 times the measured."}, "notes": ["BoltzTraP2 interpolated the bands from 1024 irreducible k-points. The sums over the Fermi surface are at 300 K, without spin–orbit coupling. The plasma frequency is Drude's, unscreened. All electrons are taken to have one mean free path λ, which isn't calculated. Correlations that make electrons heavier are left out."], "values": {"plasma_frequency_eV": 6.67, "rms_fermi_velocity_1e5_m_per_s": 10.3, "resistivity_times_mean_free_path_1e-16_ohm_m2": 11.8, "lowest_plasma_frequency_eV": 4.91, "highest_plasma_frequency_eV": 8.32, "resistivity_times_mean_free_path_along_best_axis_1e-16_ohm_m2": 7.61, "resistivity_times_mean_free_path_along_worst_axis_1e-16_ohm_m2": 20.8}, "structure": {"cell": {"a": 4.016, "b": 5.52, "c": 7.781}, "sites": [["Mg", "4i", 0, 0, 0.306], ["Pt", "4g", 0, 0.2592, 0], ["Al", "2b", 0, 0.5, 0.5]], "relaxed_in": "r²SCAN", "starting_structure": "a guess, made by putting other elements into a known structure and scaling its cell"}, "ground_state": {"method": "r²SCAN", "program": "dft", "energy_above_hull_meV_per_atom": 14, "magnetic_order": "none"}, "notes_on_the_results": {"notes": ["The plasma frequency is 8.32 eV along a, 6.34 along c and 4.91 along b, with a root mean square of 6.67. On their own k-mesh, these sums have 0.28 states per eV and atom at the Fermi level.", "The resistivity times λ is 7.61 × 10⁻¹⁶ Ω m² along a, 13.3 along c and 20.8 along b, with a harmonic mean of 11.8."]}, "run_times": {"this_property": ["r²SCAN single point with band energies, 4 runs (5 atoms, 576 k-points): from 11 s (bands at 356 k-points) to 48 s (bands at 320 k-points) on 4 vCPUs (Intel Xeon), summing to 1.8 min.", "r²SCAN single point with band energies (5 atoms, 576 k-points, bands at 1,024 k-points): 12 s on 16 vCPUs (Intel Xeon).", "BoltzTraP2, band interpolation and Boltzmann transport, 3 runs (5 atoms, 3 bands): from 8 s (356 irreducible k-points) to 13 s (1,024 irreducible k-points) on 4 vCPUs (AMD EPYC), summing to 30 s.", "Together these used 12 vCPU-minutes."]}}